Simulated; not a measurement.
{"formula": "LaAu2O4", "space_group": "C2/c", "property": "orbital make-up of the electronic states", "method": {"name": "r²SCAN, with Löwdin's projections of the states", "program": "our DFT code", "known_error": "In our tests on 61 crystals, our DFT code and VASP agreed within 0.05 eV on a centre and 1 point on a share nine times in ten, but another choice of orbitals often changes a share by 10 to 60% of itself, and typically moves a centre by 0.1 eV, or by 0.3 for an early metal's d and 0.7 for a metal's p."}, "notes": ["Our DFT code projects the states on free atoms' orbitals, made orthogonal by Löwdin's method, and our own script averages over energy, so counts and shares are approximate.", "A shell's centre is the mean energy of the middle 80% of its filled states, over all its element's atoms, and its marks are the means around their 10% and 90% points. Its count includes its share of the bonds, so a formally empty shell has one too.", "What a shell has below the lowest energy that is counted, as in the 2s bands of N, O and F, is left out, so its count can be short.", "Energies are from the valence-band top, and states are counted down to −12 eV. A shell may have gaps between its marks, so its centre is a mean and needn't be a level. Weight in a distant band can pull a mark far out, and the centre too.", "The shares of the highest filled and the lowest empty state are means over any states that are degenerate with them. Those within 0.3 eV can differ, since a flatter band nearby can outweigh that state.", "The rest of the states lies in shells that aren't named, such as most elements' outer s, or in no orbital, as between the atoms. Most metals' empty p shells aren't projected on, so their neighbours' counts and shares take in part of that weight.", "The d shell of La is wide enough to take in part of the neighbours' states, so its weight in the filled states can be too high.", "The f shell of La is empty in the free atom, so its count is mixed in from other states, and its weight in the filled states depends much on the projection.", "These states are calculated without spin–orbit coupling, which would split Au 5d.", "The remaining notes are on the crystal's structure and ground state.", "r²SCAN can choose the wrong magnetic order, or give one to a crystal that really has none."], "caution": "The crystal's structure or ground state is in some doubt; see the notes after the results.", "structure": {"cell": {"a": 8.596, "b": 10.336, "c": 6.106, "beta": 133.32}, "sites": [["La", "4e", 0, 0.3755, 0.25], ["Au", "4a", 0, 0, 0], ["Au", "4c", 0.25, 0.25, 0], ["O", "8f", 0.1666, 0.1796, 0.2147], ["O", "8f", 0.1952, 0.4239, 0.0872]], "relaxed_in": "r²SCAN", "starting_structure": "a guess, made by putting other elements into another crystal's structure, and relaxing or resizing it with learned potentials"}, "values": {"filled_shells": {"La 5d": {"electrons_per_atom": 1.1, "centre_eV": -4.39, "lower_mark_eV": -7.0, "upper_mark_eV": -2.0}, "La 4f": {"electrons_per_atom": 0.2, "centre_eV": -3.28, "lower_mark_eV": -6.1, "upper_mark_eV": -1.5}, "Au 5d": {"electrons_per_atom": 9.0, "centre_eV": -4.53, "lower_mark_eV": -7.0, "upper_mark_eV": -2.0}, "O 2p": {"electrons_per_atom": 4.9, "centre_eV": -4.06, "lower_mark_eV": -7.0, "upper_mark_eV": -1.9}}, "shares_within_0.3_eV_of_the_valence_band_top_percent": {"O 2p": 49, "Au 5d": 41, "La 5d": 4, "La 4f": 1, "the rest": 6}, "shares_within_0.3_eV_of_the_conduction_band_bottom_percent": {"Au 5d": 45, "O 2p": 40, "La 5d": 5, "La 4f": 1, "the rest": 8}, "shares_of_the_highest_filled_state_percent": {"O 2p": 47, "Au 5d": 41, "La 5d": 3, "La 4f": 2, "the rest": 7}, "shares_of_the_lowest_empty_state_percent": {"Au 5d": 46, "O 2p": 39, "La 5d": 5, "La 4f": 1, "the rest": 9}}, "ground_state": {"method": "r²SCAN", "program": "our DFT code", "energy_above_hull_meV_per_atom": 56, "magnetic_order": "antiferromagnetic"}, "notes_on_the_results": {"notes": ["The remaining notes are on the crystal's structure and ground state.", "Without a U, the gap in r²SCAN of a compound with moments on an open d shell can be several times too narrow."]}, "run_times": {"this_property": ["Our DFT code, r²SCAN single point with density of states (14 atoms, 6×6×6 k-mesh, 11×11×11 k-mesh for the density of states, spin-polarised): 2.4 min on 16 vCPUs (AMD EPYC)."]}}